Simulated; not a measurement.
{"formula": "RaSeS2", "space_group": "P-42_1m", "property": "band gap", "method": {"name": "HSE06, without phonons or spin–orbit coupling, but for the values that name the coupling", "program": "dft", "known_error": "In our tests on 150 semiconductors to which it gave 1 to 4 eV, HSE06 missed the measured gap by 0.3 eV on average, and was up to about 1 eV too narrow in ionic ones."}, "notes": ["The change that spin–orbit coupling makes to the gap is from HSE06 made self-consistent with it.", "The remaining notes are on the crystal's structure and ground state.", "Nearly all the compounds of Ra from which the hull is built are copies of like elements' compounds, so a missing competing phase is likelier than usual."], "structure": {"cell": {"a": 7.181, "c": 4.197}, "sites": [["Ra", "2a", 0, 0, 0], ["Se", "2c", 0, 0.5, 0.1887], ["S", "4e", 0.1822, 0.6822, 0.4856]], "relaxed_in": "r²SCAN+rVV10", "starting_structure": "a guess, made by putting other elements into another crystal's structure, with its cell estimated from like compounds, by learned potentials and a fit to DFT's volumes"}, "values": {"band_gap_eV": 2.32, "gap_type": "direct", "valence_top_at": "Γ", "conduction_bottom_at": "Γ", "least_direct_gap_eV": 2.32, "band_gap_with_spin_orbit_eV": 2.28, "least_direct_gap_with_spin_orbit_eV": 2.28}, "ground_state": {"method": "r²SCAN+rVV10", "program": "dft", "energy_above_hull_meV_per_atom": 0, "band_gap_eV": 1.63, "band_gap_with_spin_orbit_eV": 1.59, "magnetic_order": "none"}, "run_times": {"this_property": ["HSE06 single point with band energies (8 atoms, 54 k-points, bands at 3 k-points): 25 s on 16 vCPUs (Intel Xeon).", "HSE06 single point (8 atoms, 16 k-points): 9 s on 16 vCPUs (Intel Xeon).", "HSE06+SOC single point (8 atoms, 16 k-points): 2.2 min on 16 vCPUs (Intel Xeon).", "Together these used 44 vCPU-minutes."]}}